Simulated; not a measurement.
{"series": "Defects between the sites in polar Hf0.5Zr0.5O2 with its cations ordered, at the charge 0", "what_changes": "the guest", "about": "These values are gathered from the members' own records, and the series may have further members that aren't given here. A pair of members is compared in the methods that have both. The methods disagree on it if two put it in opposite orders, each by more than any stated margin, and it's otherwise too close to tell if one is within that margin. Signs are counted likewise. A percentage is null where the mean size is within the margin. Agreement between methods doesn't show that they're right.", "quantities": [{"quantity": "the relaxation volume, in Å³", "methods_and_checks": ["Plane-wave PAW DFT, from supercells' stresses, with each method on its own lattice. Against measurements, and as a share of their mean size, HSE06 missed the volumes of 12 dopants in Si, Ge, GaAs and diamond by 20% on average, the pressure shifts of 16 levels in Si, Ge, GaAs and InP by 19%, and the traceless dipoles of 6 defects in Si and diamond by 26%, with every clear sign right. Most of those levels' shifts are largely the band's own. No other host was checked, and so no oxide or nitride."], "members": [{"member": "an interstitial N", "HSE06": 7.5, "DD-r²SCAN": 7.1, "r²SCAN": 7.3}, {"member": "an interstitial O", "HSE06": 6.5, "DD-r²SCAN": 6.1, "r²SCAN": 6.3}], "agreement": {"margin": 0.7, "all methods": {"on_each_member's_sign": {"agree": 2, "disagree": 0}, "on_each_pair's_order": {"agree": 1, "disagree": 0}}, "DD-r²SCAN against HSE06": {"on_each_member's_sign": {"agree": 2, "disagree": 0}, "on_each_pair's_order": {"agree": 1, "disagree": 0}, "mean_difference": -0.4, "mean_absolute_difference_as_percent_of_the_mean_size": 5.7, "mean_absolute_difference_in_changes_between_members_as_percent_of_their_mean_size": 0.0}, "r²SCAN against HSE06": {"on_each_member's_sign": {"agree": 2, "disagree": 0}, "on_each_pair's_order": {"agree": 1, "disagree": 0}, "mean_difference": -0.2, "mean_absolute_difference_as_percent_of_the_mean_size": 2.9, "mean_absolute_difference_in_changes_between_members_as_percent_of_their_mean_size": 0.0}}}]}